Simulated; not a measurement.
{"formula": "HfPtSi2", "space_group": "Cmcm", "property": "plasma frequency and Fermi velocity", "method": {"name": "r²SCAN", "program": "The DFT code and BoltzTraP2 26.3.1", "known_error": "In our tests on 28 metals, its plasma frequencies missed the measured ones by 13% in the median and were mostly too high, most of all in the magnets Fe and FeSn, at 1.7 and 2.6 times the measured."}, "notes": ["BoltzTraP2 interpolated the bands from 1770 irreducible k-points. The sums over the Fermi surface are at 300 K, without spin–orbit coupling. The plasma frequency is Drude's, unscreened. All electrons are taken to have one mean free path λ, which isn't calculated. Correlations that make electrons heavier are left out."], "caution": "The crystal's structure or ground state is in some doubt; see the notes after the results.", "structure": {"cell": {"a": 3.705, "b": 17.895, "c": 3.894}, "sites": [["Hf", "4c", 0, 0.0795, 0.25], ["Pt", "4c", 0, 0.3335, 0.25], ["Si", "4c", 0, 0.4642, 0.25], ["Si", "4c", 0, 0.7467, 0.25]], "relaxed_in": "r²SCAN", "starting_structure": "a guess, made by putting other elements into a known structure and scaling its cell"}, "values": {"plasma_frequency_eV": 3.36, "rms_fermi_velocity_1e5_m_per_s": 6.7, "resistivity_times_mean_free_path_1e-16_ohm_m2": 31.3, "lowest_plasma_frequency_eV": 2.63, "highest_plasma_frequency_eV": 3.76, "resistivity_times_mean_free_path_along_best_axis_1e-16_ohm_m2": 24.9, "resistivity_times_mean_free_path_along_worst_axis_1e-16_ohm_m2": 49.4}, "ground_state": {"method": "r²SCAN", "program": "dft", "energy_above_hull_meV_per_atom": 94, "magnetic_order": "none"}, "notes_on_the_results": {"notes": ["The plasma frequency is 3.76 eV along a, 3.57 along c and 2.63 along b, with a root mean square of 3.36. On their own k-mesh, these sums have 0.16 states per eV and atom at the Fermi level.", "The resistivity times λ is 24.9 × 10⁻¹⁶ Ω m² along a, 28.0 along c and 49.4 along b, with a harmonic mean of 31.3.", "The remaining notes are on the crystal's structure and ground state.", "The crystal's relaxation moved far from the starting structure."]}, "run_times": {"this_property": ["r²SCAN single point with band energies (8 atoms, 384 k-points, bands at 112 k-points): 17 s on 4 vCPUs (AMD EPYC).", "r²SCAN single point with band energies, 6 runs (8 atoms, 384 k-points): from 7 s (bands at 320 k-points) to 22 s (bands at 1,770 k-points) on 16 vCPUs (AMD EPYC), summing to 71 s.", "BoltzTraP2, band interpolation and Boltzmann transport, 4 runs (8 atoms): from 4 s (3 bands, 112 irreducible k-points) to 16 s (4 bands, 1,770 irreducible k-points) on 4 vCPUs (AMD EPYC), summing to 30 s.", "Together these used 22 vCPU-minutes."]}}